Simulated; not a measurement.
{"material": "P4₂/nmc HfO₂(100) on P-4m2 CdZnTe₂(112) [zincblende (110)]", "family": "junctions of semiconductors and insulators", "design": {"substrate": "CdZnTe2", "film": "HfO2 P4_2/nmc", "fit": 1}, "method": "One abrupt interface between two stoichiometric slabs in vacuum, at 0 K, with the film strained to the substrate. Indices are on the axes of each space group's standard setting. Each crystal was relaxed beforehand in r²SCAN+rVV10 in VASP. The learned potential PET-MAD ranked its faces and endings, and with D3 chose the arrangement, and but for magnetic metals and some other magnets set the film's thinning and inner displacements and each slab's far face, which DFT holds as they are. r²SCAN+rVV10 in our DFT code (PAW, 480 eV, dipole correction) relaxed up to 6 Å on each side of the interface, and the same atoms of each slab alone, for up to three pairs of endings. The values are those of the pair with the highest work of separation less the cost of its two cuts, which is the potential's less what the bare slabs gain in DFT. Band edges are those of the unstrained bulk crystals in HSE06, plus any spin–orbit shift from r²SCAN in VASP, lined up by the atoms' potentials in each slab's middle, and followed to the interface along any field there.", "check_against_measurements": {"summary": "The valence offsets were compared with published measurements on 103 pairs, whatever face was measured, and the conduction offsets on 40, many of them derived from measured gaps. They were 0.91 and 0.93 eV off (root mean square). Half of the valence offsets were within 0.38 eV, but 19 missed by over 1 eV, and the worst by 3.9 eV. Sorted afterwards, those with a face that is said to be made neutral by a partly filled plane, or with a warning of a field, did no better than predicting no change, and those with a gap of over 6 eV were about 1.2 eV off. The work and the dipole are unchecked. About a fifth of the library was added after this comparison: most of its magnets, ordered alloys and semimetals, every crystal of over 24 atoms, and those with Pr, Nd or a noble gas.", "properties": {"valence offset": {"bar": "missed, with a mean error in a change of 0.92 eV, against a bar of 0.35 and 1.76 for predicting no change", "least_change_taken_as_resolved": "0.95 eV"}, "conduction offset": {"bar": "missed, with a mean error in a change of 0.70 eV, against a bar of 0.35 and 1.42 for predicting no change", "least_change_taken_as_resolved": "0.95 eV"}}}, "warnings": ["CdZnTe₂ is a small ordered cell, which stands for a crystal whose mixed atoms are usually disordered. Its gap and band edges may differ from a random one's by a few tenths of an eV.", "Nothing tests how far the two crystals would react in time, or whether this interface could be grown. Other faces, endings or oxygen contents can give very different values."], "caution": "Some of these results are doubtful; see the notes after them.", "substrate": {"formula": "CdZnTe2", "space_group": "P-4m2", "lattice_lengths_A": [4.431, 4.431, 6.381], "face": "(112)", "cells_in_the_ending": 1, "outer_planes_before_relaxing": "CdZnTe₂, CdZnTe₂ at 2.3 Å", "on_the_relaxed_bare_face": "each element's outermost atom lies at a depth of 0.0 Å for Te, 0.9 Å for Cd and 0.9 Å for Zn", "hse06_gap_eV": 1.53, "r2scan_rvv10_gap_without_spin_orbit_coupling_eV": 1.36, "spin_orbit_coupling_included": true, "bare_ionisation_energy_eV": 5.37, "bare_electron_affinity_eV": 3.84}, "film": {"formula": "HfO2", "space_group": "P4_2/nmc", "lattice_lengths_A": [3.564, 3.564, 5.152], "face": "(100)", "cells_in_the_ending": 1, "outer_planes_before_relaxing": "HfO₂, HfO₂ at 1.8 Å", "on_the_relaxed_bare_face": "each element's outermost atom lies at a depth of 0.0 Å for O and 0.3 Å for Hf", "note": "The lattice lengths are the unstrained crystal's, and the bare levels the strained film's.", "hse06_gap_eV": 6.3, "r2scan_rvv10_gap_without_spin_orbit_coupling_eV": 5.16, "spin_orbit_coupling_included": true, "bare_ionisation_energy_eV": 6.99, "bare_electron_affinity_eV": 0.69}, "fit": "3 cells of HfO₂(100) on 1 of CdZnTe₂(112), with [011] along [1-10], in 56.0 Å² and 139 atoms; the film is strained by +2.2% and −0.5% in the plane and −0.9% along its normal", "values": {"valence_offset_eV": -3.45, "conduction_offset_eV": 1.33, "work_of_separation_J_per_m2": 0.71, "shortest_distance_across_A": 2.03, "interface_dipole_eV": -1.83, "alignment": "straddling (type I), with the lower conduction edge in CdZnTe₂ and the higher valence edge in CdZnTe₂"}, "standard_errors": {}, "definitions": {"valence_offset_eV": "The film's valence edge less the substrate's.", "conduction_offset_eV": "The film's conduction edge less the substrate's.", "work_of_separation_J_per_m2": "The energy to part the interface into two relaxed slabs, with the film still strained.", "shortest_distance_across_A": "The shortest distance between an atom of the substrate and one of the film.", "interface_dipole_eV": "How far joining raises the film's levels against the substrate's, from where a common vacuum level puts them."}, "search": ["the learned potential PET-MAD, with D3's dispersion, relaxed 32 placings, and has a work of separation of 0.75 J/m² for this one", "CdZnTe₂ ends, before relaxing and in one cell of its face, in CdZnTe₂, CdZnTe₂ at 2.3 Å", "HfO₂ ends, before relaxing and in one cell of its face, in HfO₂, HfO₂ at 1.8 Å", "CdZnTe₂'s indices are on its ordered cell's axes, and its (112) is the (110) face of its parent zincblende"], "other_endings": [], "bonding": "shortest distance across 2.03 Å (O–Zn, the film's atom first); contacts within 1.17 times their covalent radii and 0.7 Å of both atoms' shortest: O–Zn 3.6 per nm² at 2.03–2.07 Å, O–Cd 1.8 per nm² at 2.19 Å, Hf–Te 3.6 per nm² at 2.95–3.00 Å", "structure": {"cell_A": [[6.266, 0.0, 0.0], [0.0, 8.943, 0.0], [0.0, 0.0, 53.76]], "symbols": "Te Cd Zn Te Te Cd Zn Te Te Cd Zn Te Te Cd Zn Te Te Cd Zn Te Te Cd Zn Te Te Cd Zn Te Te Cd Zn Te Te Cd Zn Te Te Cd Zn Te Hf O O Hf O O Hf O O Hf O O Hf O O Hf O O Hf O O Hf O O Hf O O Hf O O Hf O O Hf O O Hf O O Hf O O Hf O O Hf O O Hf O O Hf O O Hf O O Hf O O Hf O O Hf O O Hf O O Hf O O Hf O O Hf O O Hf O O Hf O O Hf O O Hf O O Hf O O Hf O O Hf O O", "substrate_atoms": 40, "positions_from_the_learned_potential_A": [[1.54, 8.49, 6.6], [2.68, 1.92, 7.41], [2.69, 6.33, 7.45], [1.32, 4.25, 6.76], [4.73, 6.3, 9.04], [0.09, 8.62, 9.0], [0.02, 4.15, 9.04], [4.75, 2.0, 9.24], [1.56, 4.1, 11.23], [3.13, 6.42, 11.34], [3.13, 1.95, 11.34], [1.57, 8.75, 11.43], [4.7, 1.9, 13.48], [0.0, 4.23, 13.57], [0.0, 8.7, 13.57], [4.7, 6.56, 13.67], [1.57, 8.65, 15.72], [3.13, 2.03, 15.81], [3.13, 6.5, 15.81], [1.57, 4.36, 15.9], [4.7, 6.45, 17.95], [0.0, 8.78, 18.05], [0.0, 4.31, 18.05], [4.7, 2.17, 18.14], [1.57, 4.26, 20.19], [3.13, 6.59, 20.28], [3.13, 2.11, 20.28], [1.57, 8.92, 20.37], [4.68, 2.09, 22.41], [0.17, 4.29, 22.67], [6.2, 8.89, 22.49], [4.82, 6.64, 22.5], [1.65, 8.77, 24.52], [3.04, 2.28, 24.74], [3.06, 6.53, 24.41], [1.53, 4.57, 25.1], [4.4, 6.78, 26.73], [0.31, 8.47, 26.88], [4.79, 4.44, 27.73], [5.17, 2.19, 26.58], [5.54, 1.72, 46.85], [5.67, 3.85, 47.16], [1.37, 2.45, 47.11], [4.53, 4.67, 45.58], [4.45, 2.5, 45.33], [0.3, 0.97, 45.31], [5.87, 1.52, 43.41], [6.16, 3.52, 43.4], [1.95, 2.02, 43.56], [4.86, 4.42, 41.75], [4.64, 2.36, 41.75], [0.48, 0.87, 41.75], [5.9, 1.47, 39.98], [6.12, 3.53, 39.98], [1.94, 2.05, 39.98], [4.86, 4.42, 38.21], [4.64, 2.36, 38.22], [0.48, 0.87, 38.21], [5.9, 1.47, 36.45], [6.12, 3.53, 36.45], [1.94, 2.05, 36.45], [4.86, 4.42, 34.68], [4.64, 2.36, 34.68], [0.48, 0.87, 34.68], [5.89, 1.46, 32.97], [6.06, 3.5, 32.9], [1.9, 1.99, 32.89], [4.77, 4.51, 31.03], [4.61, 2.44, 30.95], [0.36, 0.82, 31.18], [5.84, 1.63, 29.46], [5.98, 3.89, 29.27], [1.66, 2.34, 29.54], [1.36, 4.7, 46.85], [1.5, 6.84, 47.16], [3.46, 5.43, 47.11], [0.36, 7.65, 45.58], [0.27, 5.48, 45.33], [2.39, 3.96, 45.31], [1.69, 4.5, 43.41], [1.98, 6.5, 43.4], [4.04, 5.01, 43.56], [0.68, 7.4, 41.75], [0.46, 5.34, 41.75], [2.57, 3.85, 41.75], [1.72, 4.45, 39.98], [1.95, 6.51, 39.98], [4.03, 5.03, 39.98], [0.68, 7.4, 38.21], [0.46, 5.34, 38.22], [2.57, 3.85, 38.21], [1.72, 4.45, 36.45], [1.95, 6.51, 36.45], [4.03, 5.03, 36.45], [0.68, 7.4, 34.68], [0.46, 5.34, 34.68], [2.57, 3.85, 34.68], [1.59, 4.49, 33.02], [2.04, 6.45, 33.11], [4.26, 5.24, 32.86], [0.49, 7.61, 30.84], [0.47, 5.38, 31.24], [2.64, 3.93, 31.36], [1.63, 4.49, 29.72], [1.62, 6.56, 29.32], [3.63, 4.98, 29.31], [3.45, 7.68, 46.85], [3.59, 0.87, 47.16], [5.55, 8.41, 47.11], [2.45, 1.69, 45.58], [2.36, 8.46, 45.33], [4.48, 6.94, 45.31], [3.78, 7.48, 43.41], [4.07, 0.54, 43.4], [6.13, 7.99, 43.56], [2.77, 1.44, 41.75], [2.55, 8.32, 41.75], [4.65, 6.83, 41.75], [3.81, 7.43, 39.98], [4.04, 0.55, 39.98], [6.11, 8.01, 39.98], [2.77, 1.44, 38.21], [2.55, 8.32, 38.22], [4.65, 6.83, 38.21], [3.81, 7.43, 36.45], [4.04, 0.55, 36.45], [6.11, 8.01, 36.45], [2.77, 1.44, 34.68], [2.55, 8.32, 34.68], [4.65, 6.83, 34.68], [3.83, 7.4, 32.94], [4.04, 0.57, 32.83], [6.1, 7.9, 32.85], [2.73, 1.44, 31.05], [2.43, 8.25, 31.16], [4.68, 6.89, 30.86], [3.44, 7.47, 29.43], [3.92, 0.48, 29.49], [0.18, 8.65, 29.04]], "relaxed_positions_A": [[1.54, 8.49, 6.6], [2.68, 1.92, 7.41], [2.69, 6.33, 7.45], [1.32, 4.25, 6.76], [4.73, 6.3, 9.04], [0.09, 8.62, 9.0], [0.02, 4.15, 9.04], [4.75, 2.0, 9.24], [1.56, 4.1, 11.23], [3.13, 6.42, 11.34], [3.13, 1.95, 11.34], [1.57, 8.75, 11.43], [4.7, 1.9, 13.48], [0.0, 4.23, 13.57], [0.0, 8.7, 13.57], [4.7, 6.56, 13.67], [1.57, 8.65, 15.72], [3.13, 2.03, 15.81], [3.13, 6.5, 15.81], [1.57, 4.36, 15.9], [4.7, 6.45, 17.95], [0.0, 8.78, 18.05], [0.0, 4.31, 18.05], [4.7, 2.17, 18.14], [1.57, 4.26, 20.19], [3.13, 6.59, 20.28], [3.13, 2.11, 20.28], [1.57, 8.92, 20.37], [4.69, 2.09, 22.4], [0.15, 4.31, 22.63], [6.2, 8.88, 22.48], [4.8, 6.64, 22.52], [1.64, 8.78, 24.52], [3.02, 2.29, 24.65], [3.05, 6.52, 24.42], [1.5, 4.56, 25.07], [4.4, 6.82, 26.75], [0.3, 8.53, 26.88], [4.81, 4.47, 27.76], [5.0, 2.16, 26.68], [5.55, 1.72, 46.88], [5.68, 3.85, 47.2], [1.38, 2.45, 47.15], [4.54, 4.66, 45.62], [4.46, 2.5, 45.37], [0.31, 0.97, 45.34], [5.87, 1.51, 43.45], [6.17, 3.52, 43.43], [1.96, 2.02, 43.6], [4.87, 4.41, 41.78], [4.65, 2.36, 41.78], [0.49, 0.87, 41.78], [5.91, 1.47, 40.01], [6.13, 3.53, 40.02], [1.94, 2.05, 40.01], [4.87, 4.41, 38.25], [4.65, 2.36, 38.25], [0.49, 0.87, 38.25], [5.91, 1.47, 36.48], [6.13, 3.53, 36.48], [1.94, 2.05, 36.48], [4.87, 4.41, 34.71], [4.65, 2.36, 34.72], [0.49, 0.87, 34.71], [5.9, 1.46, 33.0], [6.08, 3.5, 32.98], [1.92, 1.98, 32.93], [4.77, 4.52, 31.06], [4.63, 2.44, 31.03], [0.37, 0.81, 31.22], [5.83, 1.63, 29.51], [5.97, 3.88, 29.31], [1.66, 2.33, 29.59], [1.37, 4.7, 46.88], [1.51, 6.83, 47.2], [3.47, 5.43, 47.15], [0.37, 7.65, 45.62], [0.28, 5.48, 45.37], [2.4, 3.95, 45.34], [1.7, 4.49, 43.45], [1.99, 6.5, 43.43], [4.05, 5.0, 43.6], [0.69, 7.4, 41.78], [0.47, 5.34, 41.78], [2.57, 3.85, 41.78], [1.73, 4.45, 40.01], [1.96, 6.51, 40.02], [4.03, 5.03, 40.01], [0.69, 7.4, 38.25], [0.47, 5.34, 38.25], [2.57, 3.85, 38.25], [1.73, 4.45, 36.48], [1.96, 6.51, 36.48], [4.03, 5.03, 36.48], [0.69, 7.4, 34.71], [0.47, 5.34, 34.72], [2.57, 3.85, 34.71], [1.61, 4.49, 33.05], [2.05, 6.45, 33.16], [4.26, 5.22, 32.9], [0.49, 7.61, 30.87], [0.48, 5.36, 31.29], [2.65, 3.93, 31.38], [1.63, 4.49, 29.76], [1.61, 6.56, 29.38], [3.64, 5.04, 29.36], [3.46, 7.68, 46.88], [3.59, 0.87, 47.2], [5.56, 8.41, 47.15], [2.45, 1.68, 45.62], [2.37, 8.46, 45.37], [4.49, 6.93, 45.34], [3.78, 7.48, 43.45], [4.08, 0.54, 43.43], [6.14, 7.98, 43.6], [2.78, 1.43, 41.78], [2.56, 8.32, 41.78], [4.66, 6.83, 41.78], [3.82, 7.43, 40.01], [4.04, 0.55, 40.02], [6.12, 8.01, 40.01], [2.78, 1.43, 38.25], [2.56, 8.32, 38.25], [4.66, 6.83, 38.25], [3.82, 7.43, 36.48], [4.04, 0.55, 36.48], [6.12, 8.01, 36.48], [2.78, 1.43, 34.71], [2.56, 8.32, 34.72], [4.66, 6.83, 34.71], [3.84, 7.4, 32.96], [4.05, 0.56, 32.89], [6.11, 7.89, 32.89], [2.74, 1.43, 31.08], [2.44, 8.23, 31.21], [4.69, 6.89, 30.9], [3.43, 7.44, 29.47], [3.94, 0.46, 29.57], [0.2, 8.67, 29.07]], "largest_force_eV_per_A": 0.049}, "notes_on_the_results": {"warnings": ["The joined cell has rearranged, moving an atom of Zn in CdZnTe₂ by 1.6 Å, and another search could end elsewhere."]}, "run_times": ["structure search with the learned potential PET-MAD and D3 (139 atoms): 556 s on 16 vCPUs (AMD EPYC).", "r²SCAN+rVV10 potentials and edges of a bulk crystal in our DFT code, 2 runs (4 to 6 atoms): 4 to 5 s each on 16 vCPUs (AMD EPYC).", "HSE06 band edges of a bulk crystal in our DFT code, 2 runs (4 to 6 atoms): 7 to 8 s each on 16 vCPUs (AMD EPYC).", "r²SCAN+rVV10 relaxation of a slab in our DFT code, 3 runs (40 to 139 atoms): 32 to 761 s each on 16 vCPUs (AMD EPYC).", "r²SCAN+rVV10 single point of a slab in our DFT code, 3 runs (40 to 139 atoms): 39 to 360 s each on 16 vCPUs (AMD EPYC, Intel Xeon)."]}